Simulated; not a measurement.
{"material": "R-3m SrNiF₆(10-10) on Pnma CuSbS₂(001)", "family": "junctions of semiconductors and insulators", "design": {"substrate": "CuSbS2", "film": "SrNiF6", "fit": 1}, "method": "One abrupt interface between two stoichiometric slabs in vacuum, at 0 K, with the film strained to the substrate. Indices are on the axes of each space group's standard setting. Each crystal was relaxed beforehand in r²SCAN+rVV10 in VASP. The learned potential PET-MAD ranked its faces and endings, and with D3 chose the arrangement, and but for magnetic metals and some other magnets set the film's thinning and inner displacements and each slab's far face, which DFT holds as they are. r²SCAN+rVV10 in our DFT code (PAW, 480 eV, dipole correction) relaxed up to 6 Å on each side of the interface, and the same atoms of each slab alone, for up to three pairs of endings. The values are those of the pair with the highest work of separation less the cost of its two cuts, which is the potential's less what the bare slabs gain in DFT. Band edges are those of the unstrained bulk crystals in HSE06, plus any spin–orbit shift from r²SCAN in VASP, lined up by the atoms' potentials in each slab's middle, and followed to the interface along any field there.", "check_against_measurements": {"summary": "The valence offsets were compared with published measurements on 103 pairs, whatever face was measured, and the conduction offsets on 40, many of them derived from measured gaps. They were 0.91 and 0.93 eV off (root mean square). Half of the valence offsets were within 0.38 eV, but 19 missed by over 1 eV, and the worst by 3.9 eV. Sorted afterwards, those with a face that is said to be made neutral by a partly filled plane, or with a warning of a field, did no better than predicting no change, and those with a gap of over 6 eV were about 1.2 eV off. The work and the dipole are unchecked. About a fifth of the library was added after this comparison: most of its magnets, ordered alloys and semimetals, every crystal of over 24 atoms, and those with Pr, Nd or a noble gas.", "properties": {"valence offset": {"bar": "missed, with a mean error in a change of 0.92 eV, against a bar of 0.35 and 1.76 for predicting no change", "least_change_taken_as_resolved": "0.95 eV"}, "conduction offset": {"bar": "missed, with a mean error in a change of 0.70 eV, against a bar of 0.35 and 1.42 for predicting no change", "least_change_taken_as_resolved": "0.95 eV"}}}, "warnings": ["Nothing tests how far the two crystals would react in time, or whether this interface could be grown. Other faces, endings or oxygen contents can give very different values."], "caution": "Some of these results are doubtful; see the notes after them.", "substrate": {"formula": "CuSbS2", "space_group": "Pnma", "lattice_lengths_A": [6.042, 3.769, 14.415], "face": "(001)", "cells_in_the_ending": 1, "outer_planes_before_relaxing": "Sb, S at 0.5 Å, CuS at 1.6 Å", "on_the_relaxed_bare_face": "each element's outermost atom lies at a depth of 0.0 Å for Sb, 0.4 Å for S and 1.5 Å for Cu", "hse06_gap_eV": 1.64, "r2scan_rvv10_gap_without_spin_orbit_coupling_eV": 1.0, "spin_orbit_coupling_included": true, "bare_ionisation_energy_eV": 5.09, "bare_electron_affinity_eV": 3.45}, "film": {"formula": "SrNiF6", "space_group": "R-3m", "lattice_lengths_A": [7.042, 7.042, 6.602], "face": "(10-10)", "cells_in_the_ending": 1, "outer_planes_before_relaxing": "F, F₂ at 0.7 Å, SrNi at 1.4 Å, F₃ at 2.1 Å (the cut goes through a plane of F₃, and leaves it partly filled, with F)", "on_the_relaxed_bare_face": "each element's outermost atom lies at a depth of 0.0 Å for F, 1.4 Å for Ni and 1.6 Å for Sr", "note": "The lattice lengths are the unstrained crystal's, and the bare levels the strained film's.", "hse06_gap_eV": 3.84, "r2scan_rvv10_gap_without_spin_orbit_coupling_eV": 2.03, "spin_orbit_coupling_included": true, "bare_ionisation_energy_eV": 10.98, "bare_electron_affinity_eV": 7.14}, "fit": "2 cells of SrNiF₆(10-10) on 4 of CuSbS₂(001), with [1-210] along [1-10], in 91.1 Å² and 272 atoms; the film is strained by +2.9% and −4.8% in the plane and +1.1% along its normal", "values": {"valence_offset_eV": -2.8, "conduction_offset_eV": -0.6, "work_of_separation_J_per_m2": 0.82, "shortest_distance_across_A": 2.09, "interface_dipole_eV": 3.09, "alignment": "staggered (type II), with the lower conduction edge in SrNiF₆ and the higher valence edge in CuSbS₂"}, "standard_errors": {}, "definitions": {"valence_offset_eV": "The film's valence edge less the substrate's.", "conduction_offset_eV": "The film's conduction edge less the substrate's.", "work_of_separation_J_per_m2": "The energy to part the interface into two relaxed slabs, with the film still strained.", "shortest_distance_across_A": "The shortest distance between an atom of the substrate and one of the film.", "interface_dipole_eV": "How far joining raises the film's levels against the substrate's, from where a common vacuum level puts them."}, "search": ["the learned potential PET-MAD, with D3's dispersion, relaxed 32 placings of 2 pairs of endings, and has a work of separation of 1.07 J/m² for this one", "CuSbS₂ ends, before relaxing and in one cell of its face, in Sb, S at 0.5 Å, CuS at 1.6 Å", "SrNiF₆ ends, before relaxing and in one cell of its face, in F, F₂ at 0.7 Å, SrNi at 1.4 Å, F₃ at 2.1 Å (the cut goes through a plane of F₃, and leaves it partly filled, with F)"], "other_endings": ["in the same DFT with CuSbS₂ ending in CuS, S at 1.2 Å, Sb at 1.7 Å, which ranks 0.34 J/m² behind: valence offset −2.81 eV, conduction offset −0.61 eV, dipole +2.29 eV and work of separation 0.49 J/m², with a bare ionisation energy of 5.87 eV for CuSbS₂ and F–Cu nearest across (its joined cell's furthest atom, of Cu, moved 0.71 Å; less sure, for charge in r²SCAN's own bands)"], "bonding": "shortest distance across 2.09 Å (F–Sb, the film's atom first); contacts within 1.17 times their covalent radii and 0.7 Å of both atoms' shortest: F–Sb 2.2 per nm² at 2.09–2.15 Å, Ni–S 1.1 per nm² at 2.37 Å", "structure": {"cell_A": [[3.769, 6.042, 0.0], [-11.306, 6.042, 0.0], [0.0, 0.0, 61.44]], "symbols": "Sb S Cu S S Cu S Sb Sb S Cu S S Cu S Sb Sb S Cu S S Cu S Sb Sb S Cu S S Cu S Sb Sb S Cu S S Cu S Sb Sb S Cu S S Cu S Sb Sb S Cu S S Cu S Sb Sb S Cu S S Cu S Sb Sb S Cu S S Cu S Sb Sb S Cu S S Cu S Sb Sb S Cu S S Cu S Sb Sb S Cu S S Cu S Sb Sb S Cu S S Cu S Sb Sb S Cu S S Cu S Sb Sb S Cu S S Cu S Sb Sb S Cu S S Cu S Sb F F F Sr Ni F F F F F F Sr Ni F F F F F F Sr Ni F F F F F F Sr Ni F F F F F F Sr Ni F F F F F F Sr Ni F F F F F F Sr Ni F F F F F F Sr Ni F F F F F F Sr Ni F F F F F F Sr Ni F F F F F F Sr Ni F F F F F F Sr Ni F F F F F F Sr Ni F F F F F F Sr Ni F F F F F F Sr Ni F F F F F F Sr Ni F F F F F F Sr Ni F F F F F F Sr Ni F F F", "substrate_atoms": 128, "positions_from_the_learned_potential_A": [[-6.59, 10.54, 6.84], [-6.59, 6.82, 7.22], [-4.7, 7.54, 8.29], [-4.71, 9.8, 8.42], [-4.72, 6.81, 10.45], [-4.71, 10.57, 10.55], [-6.6, 9.82, 11.61], [-6.6, 7.41, 12.1], [-8.48, 4.67, 13.93], [-4.71, 8.31, 14.41], [-6.6, 7.56, 15.5], [-6.6, 11.33, 15.58], [-6.6, 8.31, 17.65], [-6.6, 10.58, 17.74], [-8.48, 5.29, 18.82], [-4.71, 7.69, 19.3], [-6.6, 10.43, 21.14], [-6.6, 6.79, 21.62], [-4.71, 7.55, 22.7], [-4.71, 9.82, 22.79], [-4.71, 6.8, 24.86], [-4.71, 10.57, 24.94], [-6.6, 9.82, 26.03], [-6.6, 7.41, 26.51], [-8.48, 4.67, 28.34], [-4.71, 8.31, 28.83], [-6.58, 7.6, 30.01], [-6.57, 11.28, 30.02], [-6.47, 8.38, 32.17], [-6.42, 10.68, 32.39], [-8.37, 5.53, 33.3], [-4.79, 7.43, 33.89], [-6.59, 4.49, 6.84], [-2.82, 6.82, 7.22], [-0.93, 7.54, 8.29], [-4.71, 3.76, 8.42], [-0.95, 6.81, 10.45], [-4.71, 4.53, 10.55], [-6.6, 3.77, 11.61], [-2.83, 7.41, 12.1], [-4.71, 4.67, 13.93], [-0.94, 8.31, 14.41], [-2.83, 7.56, 15.5], [-6.6, 5.28, 15.58], [-2.83, 8.31, 17.65], [-6.6, 4.54, 17.74], [-4.71, 5.29, 18.82], [-0.94, 7.69, 19.3], [-6.6, 4.39, 21.14], [-2.83, 6.79, 21.62], [-0.94, 7.55, 22.7], [-4.71, 3.78, 22.79], [-0.94, 6.8, 24.86], [-4.71, 4.53, 24.94], [-6.6, 3.77, 26.03], [-2.83, 7.41, 26.51], [-4.71, 4.67, 28.34], [-0.94, 8.31, 28.83], [-2.83, 7.6, 29.97], [-6.62, 5.3, 30.0], [-3.01, 8.32, 32.11], [-6.68, 4.57, 32.22], [-4.66, 5.2, 32.97], [-1.07, 7.64, 33.58], [0.95, 4.49, 6.84], [-10.36, 6.82, 7.22], [-8.47, 7.54, 8.29], [-8.48, 9.8, 8.42], [-8.48, 6.81, 10.45], [-8.48, 10.57, 10.55], [0.94, 3.77, 11.61], [-10.36, 7.41, 12.1], [2.83, 4.67, 13.93], [-8.48, 8.31, 14.41], [0.94, 1.52, 15.5], [0.94, 5.28, 15.58], [0.94, 2.26, 17.65], [0.94, 4.54, 17.74], [2.83, 5.29, 18.82], [-8.48, 7.69, 19.3], [0.94, 4.39, 21.14], [-10.36, 6.79, 21.62], [-8.48, 7.55, 22.7], [-8.48, 9.82, 22.79], [-8.48, 6.8, 24.86], [-8.48, 10.57, 24.94], [0.94, 3.77, 26.03], [-10.36, 7.41, 26.51], [2.83, 4.67, 28.34], [-8.48, 8.31, 28.83], [-10.35, 7.51, 29.88], [0.93, 5.29, 29.94], [1.08, 2.37, 31.94], [0.94, 4.64, 32.15], [2.86, 5.39, 32.97], [-8.54, 8.03, 33.71], [-2.82, 4.49, 6.84], [0.95, 6.82, 7.22], [-0.93, 1.5, 8.29], [-0.94, 3.76, 8.42], [-0.95, 0.77, 10.45], [-0.94, 4.53, 10.55], [-2.83, 3.77, 11.61], [0.94, 7.41, 12.1], [-0.94, 4.67, 13.93], [-0.94, 2.27, 14.41], [-2.83, 1.52, 15.5], [-2.83, 5.28, 15.58], [-2.83, 2.26, 17.65], [-2.83, 4.54, 17.74], [-0.94, 5.29, 18.82], [-0.94, 1.65, 19.3], [-2.83, 4.39, 21.14], [0.94, 6.79, 21.62], [-0.94, 1.51, 22.7], [-0.94, 3.78, 22.79], [-0.94, 0.76, 24.86], [-0.94, 4.53, 24.94], [-2.83, 3.77, 26.03], [0.94, 7.41, 26.51], [-0.94, 4.67, 28.34], [-0.94, 2.27, 28.83], [0.93, 7.55, 29.89], [-2.8, 5.3, 29.96], [-3.09, 2.27, 31.97], [-2.74, 4.5, 32.11], [-0.94, 5.23, 33.16], [-0.95, 1.71, 33.66], [-3.18, 2.72, 54.6], [-4.55, 4.82, 53.89], [-1.94, 8.77, 53.98], [-1.36, 1.68, 52.98], [-4.19, 3.23, 53.24], [-8.85, 9.76, 52.49], [-0.16, 7.64, 52.57], [-2.65, 3.79, 52.47], [1.19, 5.79, 51.87], [-0.06, 3.71, 51.94], [-5.12, 3.65, 51.76], [-1.4, 5.74, 51.05], [1.46, 4.21, 51.13], [-1.37, 1.71, 50.41], [-9.61, 8.67, 50.41], [2.94, 4.76, 50.33], [-2.59, 3.79, 49.72], [-0.07, 7.71, 49.74], [0.47, 4.71, 49.72], [-10.78, 6.74, 49.02], [-2.31, 2.21, 49.0], [-1.4, 5.74, 48.38], [1.72, 6.66, 48.29], [-0.78, 2.75, 48.27], [-2.56, 7.82, 47.66], [-3.83, 5.68, 47.68], [-3.22, 2.71, 47.57], [0.52, 4.73, 46.95], [-2.31, 6.23, 46.95], [-10.82, 6.74, 46.33], [-2.05, 4.64, 46.24], [-0.78, 6.78, 46.22], [-0.67, 2.79, 45.61], [1.83, 6.69, 45.63], [-3.22, 6.73, 45.52], [-3.24, 2.71, 44.9], [-0.42, 1.2, 44.89], [0.49, 4.73, 44.27], [-7.7, 11.69, 44.18], [-10.2, 7.79, 44.16], [-0.67, 6.82, 43.55], [-1.94, 4.68, 43.57], [-1.33, 1.7, 43.46], [-8.9, 9.76, 42.85], [-0.42, 5.23, 42.84], [-3.28, 2.72, 42.22], [-0.16, 3.64, 42.13], [1.1, 5.78, 42.11], [-4.44, 4.8, 41.5], [-1.94, 8.7, 41.52], [-1.36, 5.74, 41.4], [-1.38, 1.71, 40.95], [-4.18, 3.22, 40.78], [-8.92, 9.64, 40.03], [-0.11, 7.7, 39.99], [-2.64, 3.77, 40.06], [1.24, 5.68, 39.39], [-0.03, 3.54, 39.2], [-5.16, 3.79, 39.37], [-1.23, 5.71, 38.83], [1.53, 4.15, 38.56], [-1.57, 1.46, 37.89], [-9.4, 8.62, 37.75], [-8.16, 10.72, 37.88], [-2.6, 3.76, 37.47], [-0.19, 7.68, 36.97], [0.65, 4.79, 37.17], [-10.7, 6.63, 37.08], [-2.33, 2.27, 36.52], [1.77, 6.84, 35.37], [-0.71, 2.79, 35.98], [-3.13, 3.1, 35.12], [-8.83, 5.74, 54.6], [1.11, 1.8, 53.89], [-7.59, 11.79, 53.98], [-7.01, 4.71, 52.98], [-9.84, 6.25, 53.24], [-3.2, 6.74, 52.49], [-5.82, 10.66, 52.57], [-8.31, 6.81, 52.47], [-4.46, 8.81, 51.87], [-5.71, 6.73, 51.94], [-10.77, 6.67, 51.76], [-7.05, 8.77, 51.05], [-4.2, 7.23, 51.13], [-7.02, 4.73, 50.41], [-3.96, 5.65, 50.41], [-2.71, 7.78, 50.33], [-8.24, 6.81, 49.72], [-5.72, 10.73, 49.74], [-5.18, 7.73, 49.72], [-5.13, 3.72, 49.02], [-7.96, 5.23, 49.0], [-7.05, 8.76, 48.38], [-3.93, 9.68, 48.29], [-6.44, 5.78, 48.27], [-8.21, 10.84, 47.66], [-9.48, 8.7, 47.68], [-8.87, 5.73, 47.57], [-5.13, 7.75, 46.95], [-7.96, 9.25, 46.95], [-5.17, 3.72, 46.33], [-7.7, 7.67, 46.24], [-6.44, 9.8, 46.22], [-6.33, 5.81, 45.61], [-3.83, 9.71, 45.63], [-8.87, 9.76, 45.52], [-8.9, 5.73, 44.9], [-6.07, 4.22, 44.89], [-5.17, 7.75, 44.27], [-2.05, 8.67, 44.18], [-4.55, 4.77, 44.16], [-6.33, 9.84, 43.55], [-7.59, 7.7, 43.57], [-6.98, 4.72, 43.46], [-3.24, 6.74, 42.85], [-6.07, 8.25, 42.84], [-8.94, 5.74, 42.22], [-5.82, 6.66, 42.13], [-4.55, 8.8, 42.11], [-10.09, 7.82, 41.5], [-7.59, 11.73, 41.52], [-7.02, 8.76, 41.42], [-7.01, 4.71, 40.99], [-9.84, 6.24, 40.79], [-3.22, 6.71, 39.79], [-5.8, 10.72, 39.98], [-8.3, 6.75, 39.98], [-4.4, 8.84, 39.32], [-5.65, 6.63, 39.16], [-10.83, 6.79, 39.41], [-6.95, 8.7, 38.98], [-4.17, 7.34, 38.42], [-7.29, 5.0, 37.34], [-3.88, 5.86, 37.47], [-2.66, 7.94, 37.66], [-8.41, 6.89, 36.0], [-5.72, 10.65, 35.91], [-5.22, 8.0, 37.13], [-5.17, 3.89, 36.98], [-7.83, 5.24, 35.57], [-3.3, 9.68, 35.16], [-6.2, 6.04, 35.21], [-10.51, 7.15, 34.66]], "relaxed_positions_A": [[-6.59, 10.54, 6.84], [-6.59, 6.82, 7.22], [-4.7, 7.54, 8.29], [-4.71, 9.8, 8.42], [-4.72, 6.81, 10.45], [-4.71, 10.57, 10.55], [-6.6, 9.82, 11.61], [-6.6, 7.41, 12.1], [-8.48, 4.67, 13.93], [-4.71, 8.31, 14.41], [-6.6, 7.56, 15.5], [-6.6, 11.33, 15.58], [-6.6, 8.31, 17.65], [-6.6, 10.58, 17.74], [-8.48, 5.29, 18.82], [-4.71, 7.69, 19.3], [-6.6, 10.43, 21.14], [-6.6, 6.79, 21.62], [-4.71, 7.55, 22.7], [-4.71, 9.82, 22.79], [-4.71, 6.8, 24.86], [-4.71, 10.57, 24.94], [-6.6, 9.82, 26.03], [-6.6, 7.41, 26.51], [-8.48, 4.67, 28.34], [-4.71, 8.31, 28.83], [-6.58, 7.6, 30.0], [-6.56, 11.33, 30.03], [-6.48, 8.4, 32.13], [-6.38, 10.7, 32.29], [-8.36, 5.51, 33.35], [-4.76, 7.46, 33.79], [-6.59, 4.49, 6.84], [-2.82, 6.82, 7.22], [-0.93, 7.54, 8.29], [-4.71, 3.76, 8.42], [-0.95, 6.81, 10.45], [-4.71, 4.53, 10.55], [-6.6, 3.77, 11.61], [-2.83, 7.41, 12.1], [-4.71, 4.67, 13.93], [-0.94, 8.31, 14.41], [-2.83, 7.56, 15.5], [-6.6, 5.28, 15.58], [-2.83, 8.31, 17.65], [-6.6, 4.54, 17.74], [-4.71, 5.29, 18.82], [-0.94, 7.69, 19.3], [-6.6, 4.39, 21.14], [-2.83, 6.79, 21.62], [-0.94, 7.55, 22.7], [-4.71, 3.78, 22.79], [-0.94, 6.8, 24.86], [-4.71, 4.53, 24.94], [-6.6, 3.77, 26.03], [-2.83, 7.41, 26.51], [-4.71, 4.67, 28.34], [-0.94, 8.31, 28.83], [-2.83, 7.6, 29.97], [-6.62, 5.31, 30.01], [-2.99, 8.35, 32.1], [-6.68, 4.62, 32.2], [-4.66, 5.2, 32.99], [-1.05, 7.57, 33.56], [0.95, 4.49, 6.84], [-10.36, 6.82, 7.22], [-8.47, 7.54, 8.29], [-8.48, 9.8, 8.42], [-8.48, 6.81, 10.45], [-8.48, 10.57, 10.55], [0.94, 3.77, 11.61], [-10.36, 7.41, 12.1], [2.83, 4.67, 13.93], [-8.48, 8.31, 14.41], [0.94, 1.52, 15.5], [0.94, 5.28, 15.58], [0.94, 2.26, 17.65], [0.94, 4.54, 17.74], [2.83, 5.29, 18.82], [-8.48, 7.69, 19.3], [0.94, 4.39, 21.14], [-10.36, 6.79, 21.62], [-8.48, 7.55, 22.7], [-8.48, 9.82, 22.79], [-8.48, 6.8, 24.86], [-8.48, 10.57, 24.94], [0.94, 3.77, 26.03], [-10.36, 7.41, 26.51], [2.83, 4.67, 28.34], [-8.48, 8.31, 28.83], [-10.34, 7.54, 29.9], [0.93, 5.32, 29.95], [1.13, 2.37, 31.98], [1.03, 4.66, 32.11], [2.91, 5.37, 32.99], [-8.49, 8.01, 33.74], [-2.82, 4.49, 6.84], [0.95, 6.82, 7.22], [-0.93, 1.5, 8.29], [-0.94, 3.76, 8.42], [-0.95, 0.77, 10.45], [-0.94, 4.53, 10.55], [-2.83, 3.77, 11.61], [0.94, 7.41, 12.1], [-0.94, 4.67, 13.93], [-0.94, 2.27, 14.41], [-2.83, 1.52, 15.5], [-2.83, 5.28, 15.58], [-2.83, 2.26, 17.65], [-2.83, 4.54, 17.74], [-0.94, 5.29, 18.82], [-0.94, 1.65, 19.3], [-2.83, 4.39, 21.14], [0.94, 6.79, 21.62], [-0.94, 1.51, 22.7], [-0.94, 3.78, 22.79], [-0.94, 0.76, 24.86], [-0.94, 4.53, 24.94], [-2.83, 3.77, 26.03], [0.94, 7.41, 26.51], [-0.94, 4.67, 28.34], [-0.94, 2.27, 28.83], [0.93, 7.56, 29.89], [-2.81, 5.33, 29.96], [-3.09, 2.28, 31.98], [-2.77, 4.53, 32.06], [-0.91, 5.19, 33.04], [-0.93, 1.69, 33.71], [-3.2, 2.73, 54.56], [-4.57, 4.84, 53.85], [-1.96, 8.78, 53.95], [-1.39, 1.7, 52.94], [-4.22, 3.24, 53.2], [-8.88, 9.77, 52.45], [-0.19, 7.65, 52.53], [-2.68, 3.8, 52.43], [1.17, 5.8, 51.83], [-0.09, 3.72, 51.9], [-5.14, 3.66, 51.73], [-1.42, 5.76, 51.01], [1.43, 4.22, 51.1], [-1.39, 1.72, 50.38], [-9.64, 8.68, 50.37], [2.92, 4.77, 50.29], [-2.61, 3.8, 49.68], [-0.09, 7.72, 49.71], [0.45, 4.72, 49.69], [-10.81, 6.75, 48.98], [-2.33, 2.22, 48.96], [-1.42, 5.75, 48.34], [1.69, 6.67, 48.25], [-0.81, 2.77, 48.23], [-2.58, 7.84, 47.62], [-3.85, 5.7, 47.64], [-3.24, 2.72, 47.53], [0.5, 4.74, 46.92], [-2.33, 6.25, 46.91], [-10.84, 6.76, 46.29], [-2.07, 4.66, 46.2], [-0.81, 6.8, 46.18], [-0.7, 2.8, 45.57], [1.8, 6.7, 45.59], [-3.24, 6.75, 45.48], [-3.27, 2.72, 44.86], [-0.45, 1.21, 44.86], [0.46, 4.74, 44.24], [-7.73, 11.71, 44.15], [-10.23, 7.8, 44.13], [-0.7, 6.83, 43.51], [-1.97, 4.69, 43.53], [-1.36, 1.71, 43.42], [-8.92, 9.77, 42.81], [-0.45, 5.24, 42.8], [-3.31, 2.73, 42.18], [-0.19, 3.65, 42.09], [1.08, 5.79, 42.07], [-4.47, 4.81, 41.46], [-1.97, 8.72, 41.48], [-1.38, 5.76, 41.38], [-1.41, 1.71, 40.81], [-4.2, 3.24, 40.74], [-8.93, 9.67, 40.04], [-0.13, 7.71, 39.97], [-2.64, 3.79, 40.04], [1.19, 5.7, 39.39], [-0.07, 3.57, 39.22], [-5.18, 3.81, 39.33], [-1.29, 5.71, 38.72], [1.51, 4.16, 38.58], [-1.53, 1.47, 37.89], [-9.41, 8.62, 37.78], [-8.15, 10.73, 37.89], [-2.61, 3.82, 37.43], [-0.19, 7.66, 37.04], [0.64, 4.78, 37.18], [-10.68, 6.62, 37.06], [-2.35, 2.24, 36.53], [1.8, 6.76, 35.33], [-0.72, 2.75, 35.92], [-3.19, 3.03, 35.13], [-8.86, 5.76, 54.56], [1.08, 1.81, 53.85], [-7.61, 11.8, 53.95], [-7.04, 4.72, 52.94], [-9.87, 6.26, 53.2], [-3.22, 6.75, 52.45], [-5.84, 10.67, 52.53], [-8.33, 6.82, 52.43], [-4.49, 8.83, 51.83], [-5.74, 6.74, 51.9], [-10.8, 6.69, 51.73], [-7.08, 8.78, 51.01], [-4.22, 7.24, 51.1], [-7.05, 4.74, 50.38], [-3.99, 5.66, 50.37], [-2.73, 7.79, 50.29], [-8.27, 6.82, 49.68], [-5.74, 10.75, 49.71], [-5.21, 7.74, 49.69], [-5.15, 3.73, 48.98], [-7.99, 5.24, 48.96], [-7.08, 8.77, 48.34], [-3.96, 9.69, 48.25], [-6.46, 5.79, 48.23], [-8.24, 10.86, 47.62], [-9.5, 8.72, 47.64], [-8.89, 5.74, 47.53], [-5.15, 7.76, 46.92], [-7.98, 9.27, 46.91], [-5.19, 3.74, 46.29], [-7.73, 7.68, 46.2], [-6.46, 9.82, 46.18], [-6.35, 5.82, 45.57], [-3.85, 9.72, 45.59], [-8.89, 9.77, 45.48], [-8.92, 5.74, 44.86], [-6.1, 4.23, 44.86], [-5.19, 7.76, 44.24], [-2.07, 8.68, 44.15], [-4.58, 4.78, 44.13], [-6.35, 9.85, 43.51], [-7.62, 7.71, 43.53], [-7.01, 4.73, 43.42], [-3.27, 6.75, 42.81], [-6.1, 8.26, 42.8], [-8.96, 5.75, 42.18], [-5.84, 6.67, 42.09], [-4.58, 8.81, 42.07], [-10.12, 7.84, 41.46], [-7.62, 11.74, 41.48], [-7.04, 8.78, 41.39], [-7.04, 4.72, 40.85], [-9.86, 6.26, 40.75], [-3.22, 6.72, 39.85], [-5.82, 10.74, 39.94], [-8.29, 6.77, 39.94], [-4.43, 8.86, 39.36], [-5.68, 6.66, 39.23], [-10.85, 6.83, 39.38], [-6.98, 8.71, 38.91], [-4.18, 7.34, 38.48], [-7.29, 4.92, 37.43], [-3.88, 5.85, 37.57], [-2.65, 7.92, 37.73], [-8.36, 6.86, 36.07], [-5.71, 10.65, 35.98], [-5.2, 7.99, 37.18], [-5.16, 3.87, 36.93], [-7.81, 5.19, 35.64], [-3.36, 9.61, 35.21], [-6.18, 5.9, 35.33], [-10.48, 7.14, 34.69]], "largest_force_eV_per_A": 0.032}, "notes_on_the_results": {"warnings": ["SrNiF₆'s bare levels, and so the dipole, are those of its partly filled plane, and may be far from a real surface's. So may the line-up, where the crystals hardly bond.", "The joined cell has rearranged, moving an atom of F in SrNiF₆ by 2.2 Å, and another search could end elsewhere.", "The crystals have begun to react or mix, and the values include that. These atoms have lost at least half of their shortest bonds to their own crystal, and are bonded to the other: 1 F of SrNiF₆ (from Ni to Sb)."]}, "run_times": ["structure search with the learned potential PET-MAD and D3 (272 atoms): 1,020 s on 16 vCPUs (Intel Xeon).", "r²SCAN+rVV10 potentials and edges of a bulk crystal in our DFT code, 2 runs (8 to 16 atoms): 7 s each on 16 vCPUs (AMD EPYC).", "HSE06 band edges of a bulk crystal in our DFT code, 2 runs (8 to 16 atoms): 7 to 11 s each on 16 vCPUs (AMD EPYC).", "r²SCAN+rVV10 relaxation of a slab in our DFT code, 5 runs (128 to 272 atoms): 93 to 2,245 s each on 16 vCPUs (AMD EPYC, Intel Xeon).", "r²SCAN+rVV10 single point of a slab in our DFT code, 2 runs (272 atoms): 511 to 513 s each on 60 vCPUs (Intel Xeon).", "r²SCAN+rVV10 single point of a slab in our DFT code, 3 runs (128 to 144 atoms): 119 to 153 s each on 16 vCPUs (AMD EPYC)."]}